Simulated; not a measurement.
{"material": "C2/m CuAl(11-2) on I-42d CuInTe₂(110)", "family": "metals on semiconductors and insulators", "design": {"substrate": "CuInTe2", "film": "CuAl", "fit": 1}, "method": "One abrupt interface between two stoichiometric slabs in vacuum, at 0 K, with the film strained to the substrate. Indices are on the axes of each space group's standard setting. Each crystal was relaxed beforehand in r²SCAN+rVV10 in VASP. The learned potential PET-MAD ranked its faces and endings, and with D3 chose the arrangement, and but for magnetic metals and some other magnets set the film's thinning and inner displacements and each slab's far face, which DFT holds as they are. r²SCAN+rVV10 in our DFT code (PAW, 480 eV, dipole correction) relaxed up to 6 Å on each side of the interface, and the same atoms of each slab alone, for up to three pairs of endings. The values are those of the pair with the highest work of separation less the cost of its two cuts, which is the potential's less what the bare slabs gain in DFT. Band edges are those of the unstrained bulk crystals in HSE06, plus any spin–orbit shift from r²SCAN in VASP, lined up by the atoms' potentials in each slab's middle, and followed to the interface along any field there.", "check_against_measurements": {"summary": "The barriers were compared with published measurements on 249 pairs, whatever face was measured and with a pair's two barriers related by its measured gap, and were 0.45 eV off for electrons and 0.53 for holes (root mean square), with the largest misses on wide gaps. Their differences between two substrates under one metal beat predicting none, though for electrons only narrowly without the gaps of over 5 eV, but those between two metals on one substrate didn't: they were 0.44 eV off against 0.38, though 70% of those measured at 0.2 eV or more had the right sign. The works were compared with those of 62 pairs, mostly from liquid drops on ceramics or glass and then raised by 28% (the median by which the solid metals' calculated surface energies exceed their liquids' measured surface tensions), and were 0.76 J/m² too high on average, most of all on nitrides, SiC and diamond, and their differences were worse than predicting none (1.04 against 0.54 J/m²). The dipole is unchecked. Where two metals' barriers were calculated to differ by 0.65 eV or more, the measured difference was typically a third of that, so a ranking of metals is the calculation's, and may not hold in real contacts. The 25 electron barriers that were calculated at 0.6 eV or less, with 1.5 eV or more for holes, were 0.5 eV too low on average. About a fifth of the library was added after this comparison: most of its magnets, ordered alloys and semimetals, every crystal of over 24 atoms, and those with Pr, Nd or a noble gas. Eleven electron barriers with those metals, seven of them Cr's, were then 0.77 eV off, or 0.43 without Cr on BN, which was 2.2 eV too low. Three more were stopped unfinished.", "properties": {"electron barrier": {"bar": "missed, with an error in a change of substrate of 0.63 eV, against a bar of 0.40 and 1.31 for predicting no change", "least_change_taken_as_resolved": "0.65 eV"}, "hole barrier": {"bar": "missed, with an error in a change of substrate of 0.80 eV, against a bar of 0.40 and 1.71 for predicting no change", "least_change_taken_as_resolved": "0.8 eV"}}, "failed": {"a barrier's change between two metals on one substrate": "an error of 0.44 eV, against a bar of 0.40 and 0.38 for predicting no change", "work of separation": "an error in a change of 1.04 J/m², against a bar of 0.45 and 0.54 for predicting no change"}}, "known_limit": "Against measurements of liquid metals on crystals with a gap, this method's works of separation did worse than predicting no change. They are those of ideal, clean faces, and can be many times the measured ones, above all on diamond, SiC and nitrides. Our DFT code often warns that a k-mesh, which is shifted off Γ, lacks the crystal's symmetry. For 107 bulk crystals with that warning, the HSE06 gaps were within 0.1 eV of VASP's. Its effect on the slabs is untested.", "warnings": ["Nothing tests how far the two crystals would react in time, or whether this interface could be grown. Other faces, endings or oxygen contents can give very different values."], "caution": "Some of these results are doubtful; see the notes after them.", "substrate": {"formula": "CuInTe2", "space_group": "I-42d", "lattice_lengths_A": [6.209, 6.209, 12.407], "face": "(110)", "cells_in_the_ending": 1, "outer_planes_before_relaxing": "CuInTe, Te at 0.3 Å, CuInTe at 2.3 Å, Te at 2.5 Å", "on_the_relaxed_bare_face": "each element's outermost atom lies at a depth of 0.0 Å for Te, 0.8 Å for In and 0.9 Å for Cu", "hse06_gap_eV": 0.83, "r2scan_rvv10_gap_without_spin_orbit_coupling_eV": 0.46, "spin_orbit_coupling_included": true, "bare_ionisation_energy_eV": 4.99, "bare_electron_affinity_eV": 4.16}, "film": {"formula": "CuAl", "space_group": "C2/m", "lattice_lengths_A": [11.932, 4.062, 6.834], "face": "(11-2)", "cells_in_the_ending": 1, "outer_planes_before_relaxing": "CuAl, CuAl₂ at 0.6 Å, CuAl at 0.9 Å, CuAl at 1.4 Å", "on_the_relaxed_bare_face": "each element's outermost atom lies at a depth of 0.0 Å for Cu and 0.2 Å for Al", "note": "The lattice lengths are the unstrained crystal's, and the bare levels the strained film's.", "bare_work_function_eV": 4.39}, "fit": "2 cells of CuAl(11-2) on 2 of CuInTe₂(110), with [132] along [1-10], in 108.9 Å² and 188 atoms; the film is strained by +2.9% and −1.6% in the plane and −0.3% along its normal", "values": {"electron_barrier_eV": 0.3, "hole_barrier_eV": 0.53, "work_of_separation_J_per_m2": 1.19, "shortest_distance_across_A": 2.47, "interface_dipole_eV": -0.08}, "standard_errors": {"electron_barrier_eV": 0.07, "hole_barrier_eV": 0.07, "interface_dipole_eV": 0.06, "shortest_distance_across_A": 0.01}, "definitions": {"electron_barrier_eV": "The substrate's conduction edge less the Fermi level.", "hole_barrier_eV": "The Fermi level less the substrate's valence edge.", "work_of_separation_J_per_m2": "The energy to part the interface into two relaxed slabs, with the film still strained.", "shortest_distance_across_A": "The shortest distance between an atom of the substrate and one of the film.", "interface_dipole_eV": "How far joining raises the film's levels against the substrate's, from where a common vacuum level puts them.", "standard_errors": "Rough allowances for tied endings, a field in a slab, charge in r²SCAN's bands or a semimetal's gap on the k-mesh. They aren't statistical, and leave out the method's own error."}, "search": ["the learned potential PET-MAD, with D3's dispersion, relaxed 96 placings of 3 pairs of endings, and has a work of separation of 1.33 J/m² for this one", "CuInTe₂ ends, before relaxing and in one cell of its face, in CuInTe, Te at 0.3 Å, CuInTe at 2.3 Å, Te at 2.5 Å", "CuAl ends, before relaxing and in one cell of its face, in CuAl, CuAl₂ at 0.6 Å, CuAl at 0.9 Å, CuAl at 1.4 Å"], "other_endings": ["in the same DFT with CuAl ending in Cu, CuAl at 0.6 Å, CuAl₂ at 1.1 Å, CuAl at 1.5 Å, which ranks 0.01 J/m² behind: electron barrier 0.44 eV, hole barrier 0.39 eV, dipole −0.19 eV and work of separation 1.18 J/m², with a bare work function of 4.41 eV for CuAl and Cu–Cu nearest across (its joined cell's furthest atom, of In, moved 1.63 Å; less sure, for a rearranged joined cell)", "in the same DFT with CuAl ending in Cu, Cu at 0.6 Å, CuAl at 1.1 Å, CuAl₂ at 1.7 Å, which ranks 0.10 J/m² behind: electron barrier 0.31 eV, hole barrier 0.52 eV, dipole −0.22 eV and work of separation 1.25 J/m², with a bare work function of 4.25 eV for CuAl and Cu–Cu nearest across (its joined cell's furthest atom, of Cu, moved 1.22 Å; less sure, for a rearranged joined cell)", "another pair of endings ties with the first, in this ranking or in the potential's alone, so its values could have come first"], "bonding": "shortest distance across 2.47 Å (Al–Cu, the film's atom first); contacts within 1.17 times their covalent radii and 0.7 Å of both atoms' shortest: Al–Cu 4.6 per nm² at 2.47–2.59 Å, Cu–Cu 3.7 per nm² at 2.52–2.70 Å, Cu–Te 4.6 per nm² at 2.59–2.85 Å, Cu–In 3.7 per nm² at 2.63–3.08 Å, Al–Te 3.7 per nm² at 2.71–2.86 Å, Al–In 3.7 per nm² at 2.77–2.97 Å", "structure": {"cell_A": [[5.073, 7.167, 0.0], [-10.127, 7.167, 0.0], [0.0, 0.0, 50.4]], "symbols": "Te Cu In Te Te Cu In Te Te Cu In Te Te Cu In Te Te Cu In Te Te Cu In Te Te Cu In Te Te Cu In Te Te Cu In Te Te Cu In Te Te Cu In Te Te Cu In Te Te Cu In Te Te Cu In Te Te Cu In Te Te Cu In Te Te Cu In Te Te Cu In Te Te Cu In Te Te Cu In Te Te Cu In Te Te Cu In Te Cu Cu Al Al Cu Al Cu Al Al Cu Cu Cu Al Al Cu Al Cu Al Al Cu Cu Cu Al Al Cu Al Cu Al Al Cu Cu Cu Al Al Cu Al Cu Al Al Cu Cu Cu Al Al Cu Al Cu Al Al Cu Cu Cu Al Al Cu Al Cu Al Al Cu Cu Cu Al Al Cu Al Cu Al Al Cu Cu Cu Al Al Cu Al Cu Al Al Cu Cu Cu Al Al Cu Al Cu Al Al Cu Cu Cu Al Al Cu Al Cu Al Al Cu", "substrate_atoms": 88, "positions_from_the_learned_potential_A": [[-0.02, 2.8, 7.74], [2.16, 3.86, 8.55], [-3.05, 7.35, 8.56], [2.29, 6.18, 7.63], [-6.37, 9.68, 9.96], [-6.12, 7.07, 9.89], [-3.8, 10.81, 10.09], [-1.06, 6.42, 10.26], [2.63, 6.36, 12.11], [-2.52, 7.16, 12.24], [-7.59, 10.72, 12.26], [-0.08, 2.56, 12.41], [-1.35, 6.15, 14.3], [-3.79, 10.75, 14.46], [-6.33, 7.17, 14.46], [-6.24, 9.98, 14.61], [0.09, 2.81, 16.5], [2.54, 3.58, 16.65], [-2.53, 7.17, 16.65], [2.45, 6.15, 16.8], [-6.41, 9.73, 18.7], [-6.33, 7.17, 18.85], [-3.79, 10.75, 18.85], [-1.17, 6.39, 19.0], [2.63, 6.39, 20.89], [-2.53, 7.17, 21.04], [2.54, 3.58, 21.04], [-0.08, 2.56, 21.19], [-1.35, 6.15, 23.09], [-3.79, 10.75, 23.24], [-6.33, 7.17, 23.24], [-6.24, 9.98, 23.39], [0.13, 2.75, 25.21], [-7.58, 10.75, 25.43], [-2.51, 7.17, 25.48], [2.49, 6.14, 25.56], [-6.45, 9.7, 27.47], [-6.39, 7.16, 27.54], [-3.86, 10.72, 27.58], [-1.2, 6.3, 27.85], [2.69, 6.11, 29.41], [0.05, 0.1, 30.19], [-6.67, 10.49, 30.21], [0.15, 2.75, 29.51], [-2.54, 9.96, 7.74], [-5.44, 3.86, 8.55], [4.55, 7.35, 8.56], [-5.31, 6.18, 7.63], [1.23, 9.68, 9.96], [1.48, 7.07, 9.89], [-1.27, 3.65, 10.09], [-8.66, 6.42, 10.26], [-4.97, 6.36, 12.11], [-5.05, 14.33, 12.24], [0.01, 10.72, 12.26], [-2.61, 9.73, 12.41], [-3.88, 13.32, 14.3], [-1.26, 3.58, 14.46], [1.27, 7.17, 14.46], [-3.71, 2.81, 14.61], [-2.44, 9.98, 16.5], [0.01, 10.75, 16.65], [5.07, 7.17, 16.65], [-5.15, 6.15, 16.8], [1.19, 9.73, 18.7], [1.27, 7.17, 18.85], [-1.26, 3.58, 18.85], [-8.77, 6.39, 19.0], [-4.97, 6.39, 20.89], [5.07, 7.17, 21.04], [0.01, 10.75, 21.04], [-2.61, 9.73, 21.19], [-3.88, 13.32, 23.09], [-1.26, 3.58, 23.24], [1.27, 7.17, 23.24], [-3.71, 2.81, 23.39], [-2.45, 9.98, 25.26], [-0.03, 10.74, 25.38], [-10.05, 7.12, 25.51], [-5.14, 6.13, 25.56], [1.08, 9.68, 27.41], [1.21, 7.14, 27.54], [-1.43, 3.55, 27.37], [-8.78, 6.37, 28.03], [-4.88, 6.43, 29.5], [-1.57, 6.78, 30.59], [-4.77, 3.57, 29.97], [-2.36, 9.33, 29.59], [0.08, 8.87, 42.77], [2.75, 5.22, 42.46], [1.82, 2.85, 42.18], [4.09, 7.38, 42.34], [-0.6, 2.7, 42.05], [0.41, 5.08, 42.1], [1.59, 7.28, 41.74], [-3.04, 2.66, 41.79], [-0.91, 7.3, 41.22], [-1.75, 4.75, 41.2], [-9.3, 8.26, 40.73], [-1.62, 1.19, 40.11], [2.57, 5.82, 40.01], [-0.12, 3.25, 39.71], [0.05, 5.8, 39.56], [1.16, 8.21, 39.47], [-2.75, 3.33, 39.27], [-7.63, 9.47, 39.17], [4.85, 6.96, 38.76], [-6.13, 11.53, 38.69], [1.51, 4.36, 38.16], [-0.96, 4.37, 37.63], [-1.84, 1.8, 37.59], [0.55, 6.43, 37.21], [0.68, 8.98, 37.08], [-3.22, 4.17, 36.93], [-7.11, 10.12, 36.78], [3.16, 5.5, 36.65], [0.44, 2.97, 36.27], [-0.41, 0.4, 36.22], [2.18, 7.58, 35.69], [-0.31, 7.56, 35.16], [-1.16, 4.99, 35.08], [1.18, 9.61, 34.67], [-8.77, 8.61, 34.61], [2.51, 3.76, 34.44], [3.63, 6.12, 34.27], [-1.26, 1.55, 34.17], [1.11, 6.15, 33.81], [0.24, 3.59, 33.66], [-2.22, 3.66, 33.17], [-9.76, 7.18, 32.7], [-0.53, 8.09, 32.62], [-8.32, 9.25, 32.19], [2.08, 4.64, 32.17], [3.23, 6.94, 31.92], [-0.79, 2.07, 31.81], [-0.58, 4.68, 31.5], [1.8, 9.12, 31.7], [0.89, 6.72, 31.29], [-4.98, 12.46, 42.77], [-2.31, 8.8, 42.46], [-3.24, 6.44, 42.18], [-0.97, 10.97, 42.34], [-5.66, 6.28, 42.05], [-4.65, 8.67, 42.1], [-3.47, 10.86, 41.74], [-8.11, 6.24, 41.79], [-5.98, 10.88, 41.22], [-6.81, 8.34, 41.2], [-4.24, 4.68, 40.73], [-6.68, 4.77, 40.11], [-2.49, 9.4, 40.01], [-5.18, 6.83, 39.71], [-5.02, 9.39, 39.56], [-3.9, 11.79, 39.47], [-7.81, 6.91, 39.27], [-2.57, 5.89, 39.17], [-0.21, 10.54, 38.76], [-1.06, 7.95, 38.69], [-3.55, 7.94, 38.16], [-6.03, 7.95, 37.63], [-6.9, 5.39, 37.59], [-4.52, 10.02, 37.21], [-4.38, 12.57, 37.08], [-8.28, 7.76, 36.93], [-2.05, 6.53, 36.78], [-1.91, 9.08, 36.65], [-4.62, 6.55, 36.28], [-5.47, 3.97, 36.21], [-2.88, 11.15, 35.68], [-5.37, 11.15, 35.17], [-6.23, 8.56, 35.1], [-3.86, 13.2, 34.69], [-3.7, 5.03, 34.6], [-2.57, 7.35, 34.45], [-1.46, 9.69, 34.24], [-6.3, 5.17, 34.21], [-4.0, 9.71, 33.83], [-4.82, 7.16, 33.69], [-7.29, 7.23, 33.17], [-4.74, 3.62, 32.67], [-5.51, 11.76, 32.68], [-3.22, 5.72, 32.15], [-2.99, 8.25, 32.15], [-2.0, 10.67, 32.04], [-5.91, 5.67, 31.8], [-5.63, 8.21, 31.58], [-3.34, 12.87, 31.36], [-4.24, 10.32, 31.27]], "relaxed_positions_A": [[-0.02, 2.8, 7.74], [2.16, 3.86, 8.55], [-3.05, 7.35, 8.56], [2.29, 6.18, 7.63], [-6.37, 9.68, 9.96], [-6.12, 7.07, 9.89], [-3.8, 10.81, 10.09], [-1.06, 6.42, 10.26], [2.63, 6.36, 12.11], [-2.52, 7.16, 12.24], [-7.59, 10.72, 12.26], [-0.08, 2.56, 12.41], [-1.35, 6.15, 14.3], [-3.79, 10.75, 14.46], [-6.33, 7.17, 14.46], [-6.24, 9.98, 14.61], [0.09, 2.81, 16.5], [2.54, 3.58, 16.65], [-2.53, 7.17, 16.65], [2.45, 6.15, 16.8], [-6.41, 9.73, 18.7], [-6.33, 7.17, 18.85], [-3.79, 10.75, 18.85], [-1.17, 6.39, 19.0], [2.63, 6.39, 20.89], [-2.53, 7.17, 21.04], [2.54, 3.58, 21.04], [-0.08, 2.56, 21.19], [-1.35, 6.15, 23.09], [-3.79, 10.75, 23.24], [-6.33, 7.17, 23.24], [-6.24, 9.98, 23.39], [0.11, 2.78, 25.22], [-7.59, 10.73, 25.43], [-2.51, 7.16, 25.48], [2.49, 6.11, 25.53], [-6.45, 9.71, 27.49], [-6.39, 7.17, 27.53], [-3.86, 10.74, 27.58], [-1.21, 6.3, 27.85], [2.67, 6.16, 29.41], [0.03, 0.1, 30.18], [-6.6, 10.51, 30.27], [0.14, 2.74, 29.52], [-2.54, 9.96, 7.74], [-5.44, 3.86, 8.55], [4.55, 7.35, 8.56], [-5.31, 6.18, 7.63], [1.23, 9.68, 9.96], [1.48, 7.07, 9.89], [-1.27, 3.65, 10.09], [-8.66, 6.42, 10.26], [-4.97, 6.36, 12.11], [-5.05, 14.33, 12.24], [0.01, 10.72, 12.26], [-2.61, 9.73, 12.41], [-3.88, 13.32, 14.3], [-1.26, 3.58, 14.46], [1.27, 7.17, 14.46], [-3.71, 2.81, 14.61], [-2.44, 9.98, 16.5], [0.01, 10.75, 16.65], [5.07, 7.17, 16.65], [-5.15, 6.15, 16.8], [1.19, 9.73, 18.7], [1.27, 7.17, 18.85], [-1.26, 3.58, 18.85], [-8.77, 6.39, 19.0], [-4.97, 6.39, 20.89], [5.07, 7.17, 21.04], [0.01, 10.75, 21.04], [-2.61, 9.73, 21.19], [-3.88, 13.32, 23.09], [-1.26, 3.58, 23.24], [1.27, 7.17, 23.24], [-3.71, 2.81, 23.39], [-2.47, 9.98, 25.24], [-0.05, 10.76, 25.35], [-10.07, 7.14, 25.51], [-5.16, 6.13, 25.55], [1.05, 9.64, 27.36], [1.19, 7.11, 27.48], [-1.48, 3.55, 27.39], [-8.78, 6.39, 28.0], [-4.92, 6.37, 29.49], [-1.5, 6.78, 30.67], [-4.75, 3.53, 29.95], [-2.37, 9.33, 29.63], [0.12, 8.89, 42.86], [2.78, 5.23, 42.55], [1.86, 2.87, 42.26], [4.12, 7.4, 42.42], [-0.57, 2.71, 42.13], [0.44, 5.1, 42.18], [1.62, 7.29, 41.83], [-3.01, 2.67, 41.87], [-0.88, 7.31, 41.3], [-1.72, 4.77, 41.28], [-9.27, 8.27, 40.82], [-1.59, 1.2, 40.19], [2.6, 5.83, 40.09], [-0.09, 3.26, 39.79], [0.08, 5.82, 39.65], [1.19, 8.22, 39.56], [-2.71, 3.34, 39.35], [-7.6, 9.49, 39.25], [4.88, 6.97, 38.84], [-6.1, 11.55, 38.77], [1.54, 4.37, 38.24], [-0.93, 4.38, 37.72], [-1.8, 1.82, 37.68], [0.58, 6.45, 37.29], [0.72, 9.0, 37.17], [-3.18, 4.19, 37.01], [-7.08, 10.13, 36.86], [3.19, 5.51, 36.73], [0.45, 2.97, 36.32], [-0.39, 0.41, 36.29], [2.21, 7.6, 35.75], [-0.26, 7.54, 35.2], [-1.12, 4.99, 35.16], [1.2, 9.62, 34.72], [-8.73, 8.6, 34.66], [2.54, 3.75, 34.49], [3.66, 6.14, 34.35], [-1.2, 1.54, 34.22], [1.14, 6.14, 33.84], [0.26, 3.59, 33.7], [-2.19, 3.66, 33.22], [-9.72, 7.18, 32.71], [-0.5, 8.09, 32.66], [-8.3, 9.24, 32.19], [2.13, 4.61, 32.21], [3.25, 6.92, 31.95], [-0.78, 2.06, 31.84], [-0.55, 4.66, 31.52], [1.82, 9.13, 31.67], [0.93, 6.7, 31.33], [-4.95, 12.47, 42.86], [-2.28, 8.82, 42.55], [-3.21, 6.45, 42.26], [-0.94, 10.98, 42.42], [-5.63, 6.3, 42.13], [-4.62, 8.68, 42.18], [-3.44, 10.88, 41.83], [-8.08, 6.26, 41.87], [-5.95, 10.89, 41.3], [-6.78, 8.35, 41.28], [-4.2, 4.69, 40.82], [-6.65, 4.78, 40.19], [-2.46, 9.42, 40.09], [-5.15, 6.85, 39.79], [-4.98, 9.4, 39.65], [-3.87, 11.81, 39.56], [-7.78, 6.92, 39.35], [-2.54, 5.9, 39.25], [-0.18, 10.56, 38.84], [-1.03, 7.96, 38.77], [-3.52, 7.95, 38.24], [-5.99, 7.97, 37.72], [-6.87, 5.4, 37.68], [-4.49, 10.03, 37.29], [-4.35, 12.58, 37.17], [-8.25, 7.77, 37.01], [-2.02, 6.55, 36.86], [-1.87, 9.1, 36.73], [-4.6, 6.54, 36.34], [-5.45, 3.98, 36.28], [-2.85, 11.17, 35.74], [-5.32, 11.15, 35.23], [-6.19, 8.55, 35.17], [-3.84, 13.21, 34.74], [-3.65, 5.03, 34.66], [-2.54, 7.35, 34.51], [-1.42, 9.69, 34.32], [-6.26, 5.17, 34.26], [-3.98, 9.7, 33.86], [-4.8, 7.15, 33.74], [-7.26, 7.23, 33.22], [-4.7, 3.64, 32.7], [-5.47, 11.77, 32.72], [-3.21, 5.72, 32.19], [-2.95, 8.23, 32.19], [-1.98, 10.65, 32.08], [-5.92, 5.66, 31.83], [-5.6, 8.18, 31.6], [-3.33, 12.88, 31.36], [-4.2, 10.3, 31.32]], "largest_force_eV_per_A": 0.022}, "notes_on_the_results": {"warnings": ["The joined cell has rearranged, moving an atom of Cu in CuInTe₂ by 1.4 Å, and another search could end elsewhere."]}, "run_times": ["structure search with the learned potential PET-MAD and D3 (188 atoms): 671 s on 16 vCPUs (AMD EPYC).", "r²SCAN+rVV10 potentials and edges of a bulk crystal in our DFT code (8 atoms): 7 s on 16 vCPUs (AMD EPYC).", "HSE06 band edges of a bulk crystal in our DFT code (8 atoms): 14 s on 16 vCPUs (AMD EPYC).", "r²SCAN+rVV10 relaxation of a slab in our DFT code, 7 runs (88 to 188 atoms): 107 to 982 s each on 16 vCPUs (AMD EPYC, Intel Xeon).", "r²SCAN+rVV10 single point of a slab in our DFT code, 3 runs (188 atoms): 341 to 662 s each on 60 vCPUs (AMD EPYC).", "r²SCAN+rVV10 single point of a slab in our DFT code, 4 runs (88 to 100 atoms): 130 to 270 s each on 16 vCPUs (AMD EPYC)."]}